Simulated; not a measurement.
{"formula": "La2CdB10O19", "space_group": "C2", "property": "effective masses", "method": {"name": "r²SCAN without spin–orbit coupling or phonons, as the bare bands' conductivity masses, averaged over each edge's carriers at 300 K", "program": "The DFT code and BoltzTraP2 26.3.1"}, "notes": ["A carrier's mass is the harmonic mean over directions.", "The distance to the next band is the least at one k-point, among the states within 0.1 eV of the edge.", "A density-of-states mass gives the effective density of states at 300 K, and can lie under the conductivity mass where a band isn't parabolic.", "Values are capped at 50 mₑ. A heavier mass is only rough, and the interpolation's noise can make it far too light.", "Coordinates of k are in the reciprocal axes of the conventional cell.", "The remaining notes are on the crystal's structure and ground state.", "The gap in r²SCAN is typically 20 to 30% too narrow, by our tests."], "caution": "Some of these results are doubtful; see the notes after them.", "values": {"electron_mass_mₑ": "over 50", "electron_masses_by_direction_mₑ": {"at 19° from a": 40, "at 19° from the normal to the ab plane": "over 50", "along b": "over 50"}, "electron_density_of_states_mass_mₑ": 10, "effective_density_of_conduction_states_at_300_K_per_cm3": 8.1e+20, "conduction_bottom_at": "Γ", "distance_to_the_next_conduction_band_eV": 0.01, "hole_mass_mₑ": 18, "hole_masses_by_direction_mₑ": {"at 25° from the normal to the ab plane": 10, "along b": 25, "at 14° from [10−1]": 30}, "hole_density_of_states_mass_mₑ": 14, "effective_density_of_valence_states_at_300_K_per_cm3": 1.3e+21, "valence_top_at": "zone-boundary point k = (1, 0, 0)", "distance_to_the_next_valence_band_eV": 0.0}, "structure": {"cell": {"a": 11.077, "b": 6.566, "c": 9.066, "beta": 91.43}, "sites": [["La", "4c", 0.1637, 0, 0.6387], ["Cd", "2a", 0, 0.1902, 0], ["B", "4c", 0.0367, 0.6764, 0.3354], ["B", "4c", 0.0653, 0.3081, 0.3721], ["B", "4c", 0.1169, 0.4386, 0.7717], ["B", "4c", 0.1707, 0.9885, 0.288], ["B", "4c", 0.2337, 0.9784, 0.0237], ["O", "2b", 0, 0.2353, 0.5], ["O", "4c", 0.0187, 0.2894, 0.755], ["O", "4c", 0.0687, 0.8768, 0.3609], ["O", "4c", 0.0748, 0.6445, 0.7238], ["O", "4c", 0.1088, 0.5224, 0.3853], ["O", "4c", 0.1451, 0.0042, 0.1294], ["O", "4c", 0.1488, 0.4426, 0.9292], ["O", "4c", 0.1755, 0.188, 0.3606], ["O", "4c", 0.1991, 0.9965, 0.8825], ["O", "4c", 0.219, 0.3758, 0.6829]], "relaxed_in": "r²SCAN", "starting_structure": "a guess, made by putting other elements into another crystal's structure, and relaxing or resizing it with learned potentials"}, "ground_state": {"method": "r²SCAN", "program": "dft", "energy_above_hull_meV_per_atom": 0, "magnetic_order": "none"}, "notes_on_the_results": {"notes": ["Electrons, whose edge lies at Γ: 39.8 mₑ at 19° from a, 53 at 19° from the normal to the ab plane and 64 along b, with a harmonic mean of 50. Their density-of-states mass, with all bands and valleys, is 10.2 mₑ. At the edge's own wavevector, the next band lies 0.10 eV higher. Among the states within 0.1 eV of the edge, that vertical distance falls to about 0.01 eV.", "HSE06 puts the valence top at Γ, so the holes' masses may differ from these."], "on_the_method": {"known_error": "We have no test on bands as narrow as its electrons' and holes', whose masses depend strongly on the functional, and whose real carriers often hop as small polarons."}}, "run_times": {"this_property": ["r²SCAN single point with band energies, 4 runs (32 atoms, 36 k-points): from 11 s (bands at 53 k-points) to 51 s (bands at 274 k-points) on 16 vCPUs, summing to 2.5 min.", "r²SCAN single point with band energies (32 atoms, 36 k-points, bands at 5 k-points): 31 s on 4 vCPUs (Intel Xeon).", "BoltzTraP2, band interpolation and Boltzmann transport (32 atoms, 22 bands, 292 irreducible k-points): 9 s on 4 vCPUs (AMD EPYC).", "Together these used 43 vCPU-minutes."]}}